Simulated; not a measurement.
{"subject": "Diffusion of C along the coincidence interface of Rh(111) with β-Si3N4(0001)", "series": ["Solutes and the host's own atoms diffusing along the coincidence interface of Rh(111) with β-Si3N4(0001), in which the moving element changes", "Diffusion of C along interfaces of Rh (fcc), in which the liner or cap changes"], "method": "Plane-wave PAW r²SCAN, at a cutoff of 510 eV, with no spin–orbit coupling, zero-point energy, tunnelling or entropy. The periodic cell has 293 sites and one defect, 13.4 Å from its images. Its size is fixed, as are the atoms at its second interface, 10.7 Å away through the Rh and 12.0 Å on the other side. The perfect crystal's cell has 108 sites, and meshes that are about as dense. A learned potential proposed the defect's forms and the hops between them, some of several atoms at once, from 4.4 Å into the Rh, where heights are negative, to 1.0 Å beyond the interface. The guest wasn't tried on the sites of the Si3N4 or inside that, where it may lie lower. An optimiser of ours then relaxed on r²SCAN's forces the forms that might be lowest, and the forms and saddles of the lowest routes, aiming at 0.03 eV/Å, on 2 k-points and with a Gaussian smearing of 0.25 eV. Those runs had no spin. Hops in which atoms pass from site to site in a ring round the cell were left out. Each relaxed hop was traced from end to end, in steps that move no atom by more than about 1 Å, so a short one may have no points but its ends and its top. No frequencies were calculated. Each energy is a single point on 19 k-points, with a search for lower electronic states, extrapolated from a smearing of 0.15 eV. There the program solves a few k-points and interpolates to the rest, and the search's trials take a coarser mesh. The other methods are such single points on r²SCAN's deciding structures, on 19 k-points, scaled to their own volume of Rh: PBEsol (480 eV, lengths × 0.9943) and RPBE (480 eV, lengths × 1.0142). Lengths, charges and moments are r²SCAN's. A route is a chain of hops that carries C on without end, at least partly along the named direction, and its migration barrier is its highest point over that defect's lowest form. Each activation energy counts from the lowest state in its own cell, so where the interface binds the mover it can have a higher one than the crystal and still carry more. An activation energy adds the cost of forming that defect from the lowest state of C in the same cell, with the host's atoms taken from or given to the perfect crystal. C was made to travel only as an interstitial.", "known_errors": "In random cases without a gap, a second search, twice as hard and on another potential, changed the easiest direction's value by 0.03 eV on average (2% of the mean value), and by over 0.1 eV in 4 of 32, and the other direction's by 0.02 eV on average (1% of the mean value), and by over 0.1 eV in 3 of 32. In tests, mostly of metals' grain boundaries, a new search in a cell of about twice the area changed the easiest direction's value by 0.15 eV on average (8% of the mean value), and by over 0.1 eV in 7 of 12, and the other direction's by 0.13 eV on average (6% of the mean value), and by over 0.1 eV in 3 of 11. One ordered boundary or interface at 0 K isn't a real one, which is more disordered and has many routes.", "lab_check": "This sort missed its lab check, of activation energies along wires' interfaces. Differences between liners or caps were off by 0.39 eV, or 128% of their measured size. Real liners and caps are often amorphous, and ours are crystals.", "clean_interface": {"method": "r²SCAN", "surface_cells_of_wire_and_partner": [25, 3], "angle_between_their_shortest_lattice_vectors_deg": 30.0, "wire_strain_percent": 0, "partner_principal_strains_percent": [2.0, 2.0], "wire_thickness_A": 10.7, "partner_thickness_A": 12.0, "wire_atoms_in_a_full_layer": 25, "wire_atoms_added_at_the_interface": 0, "wires_outer_layers": [{"atoms": 25, "spacing_from_the_partners_first_layer_A": 1.95}], "pairs_across_the_interface": {"Rh-N": {"shortest_A": 2.08, "within_2.56_A": {"pairs_per_nm2": 11.5, "mean_A": 2.2}}, "Rh-Si": {"shortest_A": 2.26, "within_3.04_A": {"pairs_per_nm2": 19.2, "mean_A": 2.67}}}, "work_of_separation_J_m2": 2.5, "work_of_parting_one_layer_within_the_wire_J_m2": 3.88, "found_by": "learned potentials' searches over translations and the number of the wire's atoms, with the lowest forms relaxed in r²SCAN. The orientation and termination were chosen, and the interface was kept sharp."}, "in_the_perfect_crystal": [{"defect": "C on a site", "searched": {"PET-MAD": {"starts": 5, "forms": 1}, "r²SCAN": {"forms": 1}}, "forms": [{"form": "A", "C": {"neighbours_A": {"Rh": [1.96, 1.96, 1.96, 1.96, 2.0]}, "next_atom_beyond_those_A": 3.29, "Voronoi_volume_A3": 10.8, "from_the_nearest_Rh_site_A": 1.86, "Bader_charge_e": -0.52}, "over_the_lowest_form_eV": {"r²SCAN": 0.0}}], "lowest_form_over_the_lowest_state_of_C_here_eV": {"r²SCAN": 1.31, "PBEsol": 1.56, "RPBE": 1.27}}, {"defect": "C as an interstitial", "searched": {"PET-MAD": {"starts": 23, "forms": 2, "paths": 8}, "r²SCAN": {"forms": 2, "paths": 1}}, "forms": [{"form": "A", "C": {"neighbours_A": {"Rh": [2.0, 2.0, 2.0, 2.0, 2.0, 2.0]}, "next_atom_beyond_those_A": 3.34, "Voronoi_volume_A3": 8.0, "Bader_charge_e": -0.59}, "over_the_lowest_form_eV": {"r²SCAN": 0.0}}, {"form": "B", "C": {"neighbours_A": {"Rh": [1.86, 1.86, 1.86, 1.86]}, "next_atom_beyond_those_A": 3.18, "Voronoi_volume_A3": 9.7, "Bader_charge_e": -0.39}, "over_the_lowest_form_eV": {"r²SCAN": 1.24}}], "lowest_form_over_the_lowest_state_of_C_here_eV": {"r²SCAN": 0.0, "PBEsol": 0.0, "RPBE": 0.0}, "main_hops": [{"hop": 1, "between_forms": ["A", "B"], "atoms_that_move_A": [["C", 1.64]], "C_at_the_top": {"neighbours_A": {"Rh": [1.82, 1.82, 1.82]}, "next_atom_beyond_those_A": 2.25, "Voronoi_volume_A3": 9.2, "Bader_charge_e": -0.42}, "top_over_its_two_ends_eV": {"r²SCAN": [1.61, 0.37]}, "top_over_the_lowest_form_eV": {"r²SCAN": 1.61}}], "lowest_route_in_any_direction": {"hops_in_a_repeat": 2, "repeat_A": 2.69, "highest_hop": 1, "migration_barrier_eV": {"r²SCAN": 1.61, "PBEsol": 1.82, "RPBE": 1.54}}}], "at_the_interface": [{"defect": "C on a site", "searched": {"PET-MAD": {"starts": 34, "forms": 21}, "r²SCAN": {"forms": 2}}, "forms": [{"form": "A", "C": {"height_A": -0.0, "neighbours_A": {"N": [1.33]}, "next_atom_beyond_those_A": 1.88, "Voronoi_volume_A3": 11.4, "from_the_nearest_Rh_site_A": 1.67, "Bader_charge_e": 0.38}, "over_the_lowest_form_eV": {"r²SCAN": 0.0}}], "lowest_form_over_the_lowest_state_of_C_here_eV": {"r²SCAN": 0.41, "PBEsol": 0.47, "RPBE": 0.45}}, {"defect": "C as an interstitial", "searched": {"PET-MAD": {"starts": 188, "forms": 64, "paths": 319}, "r²SCAN": {"forms": 10, "paths": 8, "further_tops_looked_at": 6}}, "forms": [{"form": "A", "C": {"height_A": 0.09, "neighbours_A": {"N": [1.34]}, "next_atom_beyond_those_A": 1.94, "Voronoi_volume_A3": 9.3, "Bader_charge_e": 0.27}, "over_the_lowest_form_eV": {"r²SCAN": 0.0}}, {"form": "B", "C": {"height_A": -1.98, "neighbours_A": {"Rh": [1.96, 2.0, 2.0, 2.02, 2.04, 2.06]}, "next_atom_beyond_those_A": 3.15, "Voronoi_volume_A3": 8.2, "Bader_charge_e": -0.63}, "over_the_lowest_form_eV": {"r²SCAN": 0.36}}, {"form": "C", "C": {"height_A": -1.98, "neighbours_A": {"Rh": [1.95, 1.96, 2.01, 2.04, 2.07, 2.16]}, "next_atom_beyond_those_A": 3.02, "Voronoi_volume_A3": 8.5, "Bader_charge_e": -0.55}, "over_the_lowest_form_eV": {"r²SCAN": 0.6}}, {"form": "D", "C": {"height_A": -2.01, "neighbours_A": {"Rh": [1.96, 1.99, 1.99, 1.99, 2.02, 2.07]}, "next_atom_beyond_those_A": 3.19, "Voronoi_volume_A3": 8.1, "Bader_charge_e": -0.57}, "over_the_lowest_form_eV": {"r²SCAN": 0.6}}, {"form": "E", "C": {"height_A": -2.08, "neighbours_A": {"Rh": [1.83, 1.94, 1.94, 1.94]}, "next_atom_beyond_those_A": 2.83, "Voronoi_volume_A3": 9.7, "Bader_charge_e": -0.37}, "atoms_between_sites": ["C", "Rh"], "host_atoms_well_off_their_sites": 1, "over_the_lowest_form_eV": {"r²SCAN": 0.89}}, {"form": "F", "C": {"height_A": -2.06, "neighbours_A": {"Rh": [1.88, 1.94, 1.94, 1.98]}, "next_atom_beyond_those_A": 2.74, "Voronoi_volume_A3": 9.9, "Bader_charge_e": -0.41}, "atoms_between_sites": ["C", "Rh"], "host_atoms_well_off_their_sites": 1, "over_the_lowest_form_eV": {"r²SCAN": 0.91}}, {"form": "G", "C": {"height_A": -2.19, "neighbours_A": {"Rh": [1.84, 1.91, 1.92, 1.94]}, "next_atom_beyond_those_A": 2.86, "Voronoi_volume_A3": 9.8, "Bader_charge_e": -0.4}, "over_the_lowest_form_eV": {"r²SCAN": 1.26}}], "lowest_form_over_the_lowest_state_of_C_here_eV": {"r²SCAN": 0.0, "PBEsol": 0.0, "RPBE": 0.0}, "main_hops": [{"hop": 1, "between_forms": ["E", "D"], "atoms_that_move_A": [["C", 1.53]], "C_at_the_top": {"height_A": -1.91, "neighbours_A": {"Rh": [1.82, 1.91, 1.92]}, "next_atom_beyond_those_A": 2.27, "Voronoi_volume_A3": 9.6, "Bader_charge_e": -0.41}, "top_over_its_two_ends_eV": {"r²SCAN": [0.33, 0.62]}, "top_over_the_lowest_form_eV": {"r²SCAN": 1.22}}, {"hop": 2, "between_forms": ["F", "C"], "atoms_that_move_A": [["C", 1.68]], "C_at_the_top": {"height_A": -1.93, "neighbours_A": {"Rh": [1.86, 1.92, 1.93]}, "next_atom_beyond_those_A": 2.32, "Voronoi_volume_A3": 9.7, "Bader_charge_e": -0.44}, "top_over_its_two_ends_eV": {"r²SCAN": [0.33, 0.65]}, "top_over_the_lowest_form_eV": {"r²SCAN": 1.25}}, {"hop": 3, "between_forms": ["G", "D"], "atoms_that_move_A": [["C", 1.48]], "C_at_the_top": {"height_A": -2.04, "neighbours_A": {"Rh": [1.83, 1.9, 1.9]}, "next_atom_beyond_those_A": 2.22, "Voronoi_volume_A3": 9.5, "Bader_charge_e": -0.45}, "top_over_its_two_ends_eV": {"r²SCAN": [0.13, 0.79]}, "top_over_the_lowest_form_eV": {"r²SCAN": 1.39}}, {"hop": 4, "between_forms": ["B", "G"], "atoms_that_move_A": [["C", 1.56]], "C_at_the_top": {"height_A": -2.07, "neighbours_A": {"Rh": [1.82, 1.87, 1.89]}, "next_atom_beyond_those_A": 2.38, "Voronoi_volume_A3": 9.6, "Bader_charge_e": -0.44}, "top_over_its_two_ends_eV": {"r²SCAN": [1.19, 0.29]}, "top_over_the_lowest_form_eV": {"r²SCAN": 1.55}}], "lowest_route_along_[-101]": {"hops_in_a_repeat": 13, "repeat_A": {"[-101]": 13.44, "[1-21]": 0.0}, "highest_hop": 4, "migration_barrier_eV": {"r²SCAN": 1.55, "PBEsol": 1.69, "RPBE": 1.55}}, "lowest_route_along_[1-21]": {"hops_in_a_repeat": 13, "repeat_A": {"[-101]": 6.72, "[1-21]": 11.63}, "highest_hop": 4, "migration_barrier_eV": {"r²SCAN": 1.55, "PBEsol": 1.69, "RPBE": 1.55}}}], "result": {"in the perfect crystal": {"carried_in_r²SCAN_by": "C as an interstitial", "activation_energy_eV": {"r²SCAN": 1.61, "PBEsol": 1.82, "RPBE": 1.54}}, "along [-101]": {"carried_in_r²SCAN_by": "C as an interstitial", "activation_energy_eV": {"r²SCAN": 1.55, "PBEsol": 1.69, "RPBE": 1.55}}, "along [1-21]": {"carried_in_r²SCAN_by": "C as an interstitial", "activation_energy_eV": {"r²SCAN": 1.55, "PBEsol": 1.69, "RPBE": 1.55}}, "segregation_energy_eV_negative_if_bound": {"r²SCAN": -0.89, "PBEsol": -0.86, "RPBE": -0.86}, "easiest_top_over_the_lowest_state_in_the_perfect_crystal_eV": {"r²SCAN": 0.66, "PBEsol": 0.83, "RPBE": 0.69}, "easiest_direction_less_the_perfect_crystal_eV": {"r²SCAN": -0.06, "PBEsol": -0.13, "RPBE": 0.01}, "agreement": "In r²SCAN and PBEsol the activation energy is lower along the interface. In RPBE the difference is within 0.05 eV of zero. They span 0.14 eV, or 108% of the largest.", "with_the_segregation_energy_counted": {"about": "That difference plus the segregation energy is the change in the activation energy of the flux of C, while it's dilute and in equilibrium with the perfect crystal. A strongly bound one soon fills its sites, and then gains less.", "easiest_direction_less_the_perfect_crystal_eV": {"r²SCAN": -0.95, "PBEsol": -0.99, "RPBE": -0.86}, "agreement": "The methods agree on the sign. In r²SCAN, PBEsol and RPBE that flux has a lower activation energy along the interface. They span 0.13 eV, or 13% of the largest."}, "log10_rates": {"about": "The common logarithm of (kT/h) exp(−E/kT), per second, with that activation energy as E. The prefactor is assumed, and entropies and correlation are left out, so it may be off by a few powers of ten.", "at_100_C": {"easiest direction": {"r²SCAN": -8.0, "PBEsol": -9.9, "RPBE": -8.0, "spread": 1.9}, "perfect crystal": {"r²SCAN": -8.9, "PBEsol": -11.7, "RPBE": -7.9, "spread": 3.8}}, "at_400_C": {"easiest direction": {"r²SCAN": 1.5, "PBEsol": 0.5, "RPBE": 1.5, "spread": 1.0}, "perfect crystal": {"r²SCAN": 1.1, "PBEsol": -0.5, "RPBE": 1.6, "spread": 2.1}}}}, "structures": {"of": "C as an interstitial, at the interface, relaxed in r²SCAN", "cell_A": [[13.4368, 0.0, 0.0], [-6.7184, 11.6366, 0.0], [0.0, 0.0, 22.7301]], "interface_at_z_A": 11.37, "symbols": "Rh Rh Rh Rh Rh Rh Rh Rh Rh Rh Rh Rh Rh Rh Rh Rh Rh Rh Rh Rh Rh Rh Rh Rh Rh Si Si Si N N N N Si Si Si N N N N Si Si Si N N N N Si Si Si N N N N Si Si Si N N N N Si Si Si N N N N Rh Rh Rh Rh Rh Rh Rh Rh Rh Rh Rh Rh Rh Rh Rh Rh Rh Rh Rh Rh Rh Rh Rh Rh Rh Rh Rh Rh Rh Rh Rh Rh Rh Rh Rh Rh Rh Rh Rh Rh Rh Rh Rh Rh Rh Rh Rh Rh Rh Rh Rh Rh Rh Rh Rh Rh Rh Rh Rh Rh Rh Rh Rh Rh Rh Rh Rh Rh Rh Rh Rh Rh Rh Rh Rh Rh Rh Rh Rh Rh Rh Rh Rh Rh Rh Rh Rh Rh Rh Rh Rh Rh Rh Rh Rh Rh Rh Rh Rh Rh Si Si Si N N N N Si Si Si N N N N Si Si Si N N N N Si Si Si N N N N Si Si Si N N N N Si Si Si N N N N Si Si Si N N N N Si Si Si N N N N Si Si Si N N N N Si Si Si N N N N Si Si Si N N N N Si Si Si N N N N Si Si Si N N N N Si Si Si N N N N Si Si Si N N N N Si Si Si N N N N Si Si Si N N N N Si Si Si N N N N C", "lowest_form_A": [[-5.71, 11.63, 1.37], [-0.47, 2.35, 1.54], [-1.8, 4.59, 1.66], [-3.11, 6.84, 1.65], [-4.36, 9.4, 1.65], [3.65, 0.03, 1.66], [2.27, 2.32, 1.72], [0.87, 4.64, 1.72], [-0.51, 6.89, 1.37], [-1.77, 9.26, 1.48], [-0.43, 11.61, 1.4], [4.92, 2.31, 1.54], [3.58, 4.69, 1.72], [2.26, 6.99, 1.54], [0.9, 9.22, 1.62], [8.96, 0.0, 1.68], [7.53, 2.38, 1.62], [6.22, 4.76, 1.37], [4.87, 7.02, 1.66], [3.6, 9.34, 1.4], [11.73, 0.05, 1.62], [10.27, 2.33, 1.4], [8.9, 4.66, 1.48], [7.47, 7.04, 1.65], [6.3, 9.36, 1.48], [5.54, 6.32, 21.01], [5.15, 9.35, 21.0], [2.75, 7.55, 20.96], [4.5, 7.74, 21.07], [11.21, 1.06, 20.9], [6.91, 1.42, 20.9], [2.03, 9.16, 20.9], [-1.2, 10.26, 21.0], [5.16, 1.6, 20.96], [-4.02, 11.43, 21.01], [-2.27, 11.63, 21.07], [4.49, 4.95, 20.89], [0.19, 5.29, 20.89], [2.04, 1.4, 20.89], [-1.2, 2.49, 20.96], [-1.53, 5.52, 21.01], [9.48, 3.67, 21.0], [-2.23, 3.91, 21.07], [-2.25, 8.87, 20.9], [6.88, 9.14, 20.9], [8.8, 5.27, 20.9], [7.87, 1.4, 22.33], [1.57, 10.0, 22.33], [10.71, 0.25, 22.33], [8.96, 0.0, 22.29], [2.17, 6.68, 22.28], [6.59, 6.1, 22.42], [4.6, 10.22, 22.42], [1.18, 5.32, 22.3], [1.52, 2.25, 22.3], [4.01, 4.08, 22.3], [2.24, 3.88, 22.2], [-4.73, 10.64, 22.42], [-0.17, 10.3, 22.42], [4.7, 2.54, 22.28], [7.78, 9.15, 22.37], [8.34, 6.04, 22.37], [-2.68, 8.09, 22.37], [-4.48, 7.76, 22.28], [9.01, 2.75, 22.42], [-0.16, 2.42, 22.28], [-1.86, 6.54, 22.42], [-4.47, 10.87, 3.79], [0.88, 1.52, 3.76], [-0.47, 3.83, 3.82], [-1.78, 6.18, 3.79], [-3.1, 8.51, 3.75], [-1.77, 10.85, 3.79], [3.64, 1.54, 3.82], [2.24, 3.86, 3.87], [0.88, 6.21, 3.76], [-0.45, 8.51, 3.79], [0.89, 10.84, 3.79], [6.29, 1.52, 3.69], [4.96, 3.87, 3.76], [3.57, 6.23, 3.81], [2.26, 8.55, 3.68], [3.6, 10.85, 3.8], [8.96, 1.55, 3.8], [7.61, 3.88, 3.8], [6.26, 6.19, 3.79], [4.92, 8.54, 3.78], [6.29, 10.85, 3.8], [11.62, 1.54, 3.68], [10.3, 3.85, 3.8], [8.93, 6.17, 3.75], [7.62, 8.56, 3.75], [-3.12, 10.06, 5.96], [2.23, 0.77, 5.94], [0.88, 3.08, 6.0], [-0.43, 5.42, 5.95], [-1.78, 7.73, 5.96], [-0.46, 10.07, 5.98], [4.95, 0.77, 5.96], [3.6, 3.06, 6.01], [2.26, 5.41, 5.98], [0.9, 7.74, 5.95], [2.23, 10.06, 5.94], [7.63, 0.77, 5.96], [6.28, 3.06, 5.97], [4.94, 5.38, 5.94], [3.58, 7.75, 5.96], [4.95, 10.06, 5.97], [10.32, 0.74, 5.95], [8.97, 3.09, 5.99], [7.61, 5.41, 5.96], [6.29, 7.75, 5.95], [-5.81, 10.08, 5.96], [12.99, 0.77, 5.95], [11.65, 3.06, 5.98], [10.3, 5.41, 5.96], [-4.47, 7.74, 5.88], [-1.81, 9.31, 8.17], [3.57, 0.0, 8.09], [2.24, 2.3, 8.15], [0.9, 4.63, 8.15], [-0.41, 6.98, 8.13], [0.85, 9.31, 8.13], [6.28, 0.02, 8.13], [4.94, 2.31, 8.27], [3.61, 4.61, 8.15], [2.27, 6.88, 8.12], [3.58, 9.26, 8.1], [8.97, -0.04, 8.14], [7.66, 2.33, 8.18], [6.28, 4.6, 8.12], [4.94, 6.91, 8.07], [6.28, 9.25, 8.16], [4.97, 11.57, 8.16], [10.34, 2.27, 8.15], [9.0, 4.64, 8.18], [7.66, 6.98, 8.13], [-4.47, 9.24, 8.13], [0.89, -0.02, 8.13], [-0.42, 2.29, 8.27], [-1.75, 4.64, 8.1], [-3.17, 6.98, 8.12], [-0.54, 8.48, 10.44], [-1.83, 10.98, 10.28], [3.56, 1.67, 10.49], [2.24, 3.83, 10.28], [0.8, 6.13, 10.48], [2.12, 8.33, 10.2], [0.86, 10.79, 10.42], [6.44, 1.54, 10.36], [5.01, 3.9, 10.53], [3.49, 6.03, 10.5], [4.84, 8.33, 10.26], [3.62, 10.72, 10.39], [9.02, 1.52, 10.31], [7.69, 3.85, 10.4], [6.35, 6.16, 10.18], [7.6, 8.48, 10.48], [6.3, 10.76, 10.42], [11.63, 1.36, 10.37], [10.47, 3.81, 10.3], [8.98, 6.19, 10.45], [-3.14, 8.54, 10.48], [-4.5, 10.79, 10.19], [0.94, 1.44, 10.52], [-0.31, 3.77, 10.49], [-1.83, 6.23, 10.17], [5.59, 6.39, 12.31], [5.24, 9.54, 12.3], [2.8, 7.55, 12.32], [4.57, 7.88, 12.36], [11.22, 1.24, 12.4], [6.78, 1.44, 12.41], [2.22, 9.24, 12.63], [-1.07, 10.15, 12.34], [5.09, 1.61, 12.36], [-4.0, 11.4, 12.31], [-2.21, 11.53, 12.38], [4.49, 5.03, 12.27], [0.13, 5.29, 12.28], [2.08, 1.39, 12.28], [-1.2, 2.6, 12.37], [-1.59, 5.57, 12.32], [9.3, 3.76, 12.33], [11.07, 3.97, 12.38], [-2.1, 8.75, 12.29], [6.95, 9.3, 12.28], [8.68, 5.36, 12.31], [7.87, 1.47, 13.7], [1.55, 10.15, 13.92], [10.7, 0.29, 13.7], [8.95, 0.09, 13.72], [2.21, 6.75, 13.74], [6.51, 6.39, 13.78], [4.73, 10.34, 13.76], [1.18, 5.31, 13.67], [1.56, 2.31, 13.68], [3.96, 4.12, 13.67], [2.23, 3.92, 13.59], [-4.48, 10.62, 13.78], [-0.17, 10.21, 13.82], [4.62, 2.51, 13.77], [7.94, 9.22, 13.7], [8.24, 6.23, 13.72], [-2.72, 7.97, 13.7], [-4.47, 7.82, 13.66], [8.87, 2.9, 13.76], [-0.18, 2.53, 13.77], [-2.03, 6.38, 13.78], [5.5, 6.38, 15.19], [5.19, 9.42, 15.17], [2.72, 7.6, 15.2], [4.47, 7.8, 15.15], [11.2, 1.08, 15.19], [6.92, 1.47, 15.18], [2.02, 9.21, 15.28], [-1.22, 10.24, 15.22], [5.18, 1.65, 15.19], [-3.99, 11.49, 15.19], [4.48, 0.04, 15.17], [4.48, 4.95, 15.15], [0.22, 5.34, 15.15], [2.0, 1.45, 15.15], [-1.2, 2.49, 15.19], [-1.53, 5.51, 15.19], [9.43, 3.73, 15.18], [11.19, 3.9, 15.16], [-2.23, 8.82, 15.17], [6.94, 9.22, 15.16], [8.72, 5.34, 15.17], [7.91, 1.45, 16.61], [1.52, 10.06, 16.69], [10.7, 0.22, 16.61], [8.95, 0.03, 16.63], [2.22, 6.75, 16.62], [6.49, 6.35, 16.63], [4.71, 10.25, 16.63], [1.2, 5.32, 16.59], [1.53, 2.29, 16.6], [3.98, 4.1, 16.59], [2.24, 3.9, 16.58], [-4.5, 10.64, 16.63], [-0.23, 10.23, 16.66], [4.7, 2.5, 16.63], [7.91, 9.2, 16.6], [8.24, 6.18, 16.61], [-2.74, 7.97, 16.61], [-4.49, 7.78, 16.61], [8.94, 2.88, 16.62], [-0.22, 2.47, 16.63], [-2.01, 6.37, 16.64], [5.52, 6.36, 18.09], [5.18, 9.38, 18.07], [2.73, 7.58, 18.07], [4.48, 7.78, 18.09], [11.21, 1.04, 18.06], [6.93, 1.46, 18.05], [2.0, 9.18, 18.09], [-1.22, 10.24, 18.1], [5.18, 1.63, 18.07], [-4.0, 11.46, 18.09], [4.47, 0.02, 18.1], [4.49, 4.93, 18.04], [0.22, 5.34, 18.04], [2.0, 1.43, 18.04], [-1.2, 2.48, 18.07], [-1.54, 5.51, 18.08], [9.45, 3.71, 18.08], [-2.24, 3.9, 18.09], [-2.23, 8.81, 18.06], [6.93, 9.21, 18.05], [8.72, 5.31, 18.05], [7.92, 1.44, 19.48], [1.52, 10.05, 19.51], [10.7, 0.19, 19.48], [8.95, 0.01, 19.52], [2.24, 6.73, 19.5], [6.51, 6.33, 19.53], [4.7, 10.22, 19.53], [1.2, 5.31, 19.48], [1.52, 2.28, 19.48], [3.99, 4.08, 19.48], [2.24, 3.89, 19.49], [-4.51, 10.61, 19.53], [-0.23, 10.23, 19.53], [4.7, 2.47, 19.5], [7.91, 9.18, 19.49], [8.26, 6.15, 19.5], [-2.74, 7.96, 19.5], [-4.48, 7.77, 19.52], [8.96, 2.85, 19.52], [-0.23, 2.46, 19.5], [-2.01, 6.37, 19.54], [2.23, 9.88, 11.46]], "top_of_the_easiest_route_A": [[-5.71, 11.63, 1.37], [-0.47, 2.35, 1.54], [-1.8, 4.59, 1.66], [-3.11, 6.84, 1.65], [-4.36, 9.4, 1.65], [3.65, 0.03, 1.66], [2.27, 2.32, 1.72], [0.87, 4.64, 1.72], [-0.51, 6.89, 1.37], [-1.77, 9.26, 1.48], [-0.43, 11.61, 1.4], [4.92, 2.31, 1.54], [3.58, 4.69, 1.72], [2.26, 6.99, 1.54], [0.9, 9.22, 1.62], [8.96, 0.0, 1.68], [7.53, 2.38, 1.62], [6.22, 4.76, 1.37], [4.87, 7.02, 1.66], [3.6, 9.34, 1.4], [11.73, 0.05, 1.62], [10.27, 2.33, 1.4], [8.9, 4.66, 1.48], [7.47, 7.04, 1.65], [6.3, 9.36, 1.48], [5.54, 6.32, 21.01], [5.15, 9.35, 21.0], [2.75, 7.55, 20.96], [4.5, 7.74, 21.07], [11.21, 1.06, 20.9], [6.91, 1.42, 20.9], [2.03, 9.16, 20.9], [-1.2, 10.26, 21.0], [5.16, 1.6, 20.96], [-4.02, 11.43, 21.01], [-2.27, 11.63, 21.07], [4.49, 4.95, 20.89], [0.19, 5.29, 20.89], [2.04, 1.4, 20.89], [-1.2, 2.49, 20.96], [-1.53, 5.52, 21.01], [9.48, 3.67, 21.0], [-2.23, 3.91, 21.07], [-2.25, 8.87, 20.9], [6.88, 9.14, 20.9], [8.8, 5.27, 20.9], [7.87, 1.4, 22.33], [1.57, 10.0, 22.33], [10.71, 0.25, 22.33], [8.96, 0.0, 22.29], [2.17, 6.68, 22.28], [6.59, 6.1, 22.42], [4.6, 10.22, 22.42], [1.18, 5.32, 22.3], [1.52, 2.25, 22.3], [4.01, 4.08, 22.3], [2.24, 3.88, 22.2], [-4.73, 10.64, 22.42], [-0.17, 10.3, 22.42], [4.7, 2.54, 22.28], [7.78, 9.15, 22.37], [8.34, 6.04, 22.37], [-2.68, 8.09, 22.37], [-4.48, 7.76, 22.28], [9.01, 2.75, 22.42], [-0.16, 2.42, 22.28], [-1.86, 6.54, 22.42], [-4.47, 10.89, 3.79], [0.89, 1.55, 3.77], [-0.47, 3.85, 3.83], [-1.78, 6.2, 3.79], [-3.11, 8.53, 3.73], [-1.77, 10.88, 3.8], [3.63, 1.56, 3.82], [2.24, 3.88, 3.87], [0.88, 6.23, 3.75], [-0.46, 8.53, 3.79], [0.88, 10.86, 3.79], [6.29, 1.54, 3.69], [4.96, 3.88, 3.76], [3.57, 6.25, 3.81], [2.26, 8.57, 3.68], [3.6, 10.87, 3.8], [8.96, 1.57, 3.79], [7.61, 3.89, 3.81], [6.26, 6.21, 3.79], [4.93, 8.57, 3.77], [6.29, 10.88, 3.8], [11.62, 1.56, 3.69], [10.3, 3.86, 3.8], [8.93, 6.19, 3.75], [7.62, 8.58, 3.74], [-3.14, 10.1, 5.96], [2.23, 0.8, 5.95], [0.88, 3.12, 6.0], [-0.43, 5.45, 5.94], [-1.81, 7.78, 5.92], [-0.46, 10.1, 5.99], [4.96, 0.8, 5.98], [3.6, 3.09, 6.01], [2.27, 5.45, 5.98], [0.91, 7.79, 5.93], [2.23, 10.1, 5.95], [7.62, 0.8, 5.95], [6.28, 3.1, 5.98], [4.93, 5.42, 5.94], [3.6, 7.81, 5.92], [4.95, 10.1, 5.97], [10.31, 0.78, 5.95], [8.97, 3.12, 5.99], [7.61, 5.44, 5.96], [6.29, 7.78, 5.94], [-5.81, 10.11, 5.97], [12.98, 0.8, 5.98], [11.65, 3.09, 6.0], [10.3, 5.45, 5.97], [-4.48, 7.77, 5.88], [-1.83, 9.36, 8.17], [3.55, 0.05, 8.1], [2.22, 2.35, 8.17], [0.92, 4.7, 8.18], [-0.49, 7.03, 8.1], [0.84, 9.37, 8.18], [6.27, 0.06, 8.15], [4.93, 2.35, 8.27], [3.62, 4.64, 8.16], [2.4, 7.0, 8.12], [3.59, 9.33, 8.12], [8.97, 0.01, 8.13], [7.66, 2.38, 8.2], [6.29, 4.63, 8.13], [4.98, 6.96, 8.07], [6.28, 9.28, 8.18], [4.96, 11.6, 8.18], [10.34, 2.31, 8.16], [9.0, 4.68, 8.18], [7.67, 7.01, 8.13], [-4.48, 9.27, 8.13], [0.88, 0.03, 8.13], [-0.42, 2.36, 8.28], [-1.76, 4.68, 8.12], [-3.16, 7.02, 8.14], [-0.56, 8.62, 10.51], [-1.86, 11.03, 10.3], [3.55, 1.71, 10.51], [2.23, 3.89, 10.31], [0.8, 6.29, 11.04], [2.09, 8.59, 10.36], [0.87, 10.92, 10.32], [6.4, 1.63, 10.37], [4.98, 3.94, 10.52], [3.47, 6.09, 10.49], [4.79, 8.41, 10.28], [3.55, 10.81, 10.31], [9.01, 1.56, 10.34], [7.68, 3.93, 10.48], [6.33, 6.2, 10.18], [7.58, 8.5, 10.48], [6.25, 10.78, 10.44], [11.64, 1.41, 10.36], [10.47, 3.84, 10.29], [8.99, 6.21, 10.46], [-3.17, 8.56, 10.45], [-4.53, 10.8, 10.18], [0.93, 1.47, 10.51], [-0.3, 3.83, 10.57], [-1.81, 6.25, 10.25], [5.56, 6.32, 12.31], [5.22, 9.43, 12.33], [2.74, 7.43, 12.4], [4.53, 7.78, 12.36], [11.22, 1.18, 12.38], [6.76, 1.32, 12.39], [2.12, 9.02, 12.4], [-1.16, 10.09, 12.35], [5.07, 1.54, 12.37], [-4.04, 11.35, 12.32], [-2.26, 11.48, 12.38], [4.49, 4.95, 12.29], [0.03, 5.04, 12.5], [2.07, 1.35, 12.28], [-1.21, 2.56, 12.39], [-1.63, 5.48, 12.38], [9.26, 3.64, 12.32], [11.02, 3.89, 12.39], [-2.19, 8.7, 12.29], [6.93, 9.24, 12.3], [8.61, 5.24, 12.27], [7.86, 1.35, 13.68], [1.56, 9.98, 13.68], [10.68, 0.21, 13.67], [8.94, -0.03, 13.62], [2.24, 6.6, 13.84], [6.49, 6.33, 13.78], [4.71, 10.26, 13.75], [1.17, 5.19, 13.77], [1.54, 2.24, 13.69], [3.96, 4.06, 13.69], [2.24, 3.83, 13.63], [-4.5, 10.55, 13.78], [-0.19, 10.13, 13.76], [4.63, 2.45, 13.78], [7.92, 9.15, 13.71], [8.21, 6.14, 13.7], [-2.76, 7.9, 13.72], [-4.5, 7.73, 13.66], [8.84, 2.8, 13.76], [-0.19, 2.44, 13.78], [-2.07, 6.32, 13.82], [5.5, 6.32, 15.19], [5.18, 9.36, 15.18], [2.72, 7.54, 15.21], [4.46, 7.75, 15.16], [11.18, 1.02, 15.17], [6.92, 1.39, 15.18], [2.01, 9.15, 15.18], [-1.2, 10.18, 15.18], [5.18, 1.59, 15.19], [-3.99, 11.43, 15.2], [4.48, -0.03, 15.16], [4.48, 4.89, 15.16], [0.2, 5.28, 15.23], [2.0, 1.39, 15.16], [-1.21, 2.42, 15.19], [-1.55, 5.45, 15.22], [9.42, 3.66, 15.18], [11.18, 3.84, 15.16], [-2.24, 8.77, 15.16], [6.93, 9.17, 15.17], [8.7, 5.28, 15.16], [7.91, 1.4, 16.6], [1.52, 10.01, 16.6], [10.69, 0.17, 16.6], [8.95, -0.02, 16.6], [2.22, 6.71, 16.65], [6.49, 6.31, 16.63], [4.71, 10.21, 16.63], [1.19, 5.28, 16.64], [1.52, 2.25, 16.6], [3.98, 4.05, 16.6], [2.23, 3.86, 16.6], [-4.5, 10.59, 16.64], [-0.23, 10.18, 16.63], [4.7, 2.45, 16.63], [7.91, 9.16, 16.61], [8.24, 6.13, 16.6], [-2.74, 7.93, 16.61], [-4.49, 7.74, 16.6], [8.93, 2.83, 16.63], [-0.23, 2.42, 16.63], [-2.02, 6.32, 16.65], [5.52, 6.33, 18.09], [5.18, 9.36, 18.08], [2.73, 7.56, 18.08], [4.48, 7.75, 18.1], [11.2, 1.02, 18.05], [6.94, 1.43, 18.05], [2.0, 9.16, 18.05], [-1.21, 10.21, 18.08], [5.18, 1.6, 18.07], [-4.0, 11.43, 18.09], [4.47, -0.01, 18.09], [4.5, 4.9, 18.04], [0.21, 5.31, 18.07], [2.0, 1.4, 18.05], [-1.21, 2.45, 18.07], [-1.54, 5.48, 18.1], [9.44, 3.68, 18.07], [-2.25, 3.87, 18.09], [-2.23, 8.78, 18.05], [6.93, 9.19, 18.05], [8.72, 5.28, 18.05], [7.92, 1.42, 19.48], [1.52, 10.03, 19.48], [10.7, 0.18, 19.48], [8.95, -0.0, 19.51], [2.24, 6.72, 19.51], [6.51, 6.31, 19.53], [4.7, 10.21, 19.52], [1.2, 5.3, 19.49], [1.52, 2.26, 19.48], [3.99, 4.06, 19.48], [2.24, 3.88, 19.5], [-4.5, 10.59, 19.54], [-0.23, 10.22, 19.52], [4.7, 2.45, 19.5], [7.91, 9.17, 19.49], [8.26, 6.14, 19.49], [-2.74, 7.96, 19.5], [-4.48, 7.75, 19.51], [8.96, 2.84, 19.53], [-0.23, 2.45, 19.5], [-2.02, 6.35, 19.54], [0.96, 6.79, 9.29]]}, "run_times": ["search for forms and paths on the learned potential PET-MAD, 12 runs (108 to 294 atoms): 2 to 1,337 s each on 8 vCPUs (AMD EPYC, Intel Xeon).", "search for forms and paths on the learned potential PET-MAD (294 atoms): 10,809 s on 16 vCPUs (AMD EPYC).", "r²SCAN relaxations of forms, paths and saddles in the DFT code, 22 runs (293 to 294 atoms): 144 to 1,786 s each on 16 vCPUs (AMD EPYC, Intel Xeon).", "r²SCAN single point, with a search for lower electronic states, in the DFT code, 13 runs (108 to 294 atoms): 38 to 135 s each on one H100.", "PBEsol stresses of the perfect crystal, for its lattice, in the DFT code (1 atoms): 6 s on 16 vCPUs (AMD EPYC).", "PBEsol single point, with a search for lower electronic states, in the DFT code, 5 runs (109 to 294 atoms): 23 to 52 s each on one H100.", "RPBE stresses of the perfect crystal, for its lattice, in the DFT code (1 atoms): 5 s on 16 vCPUs (AMD EPYC).", "RPBE single point, with a search for lower electronic states, in the DFT code, 5 runs (109 to 294 atoms): 25 to 64 s each on one H100.", "r²SCAN single point, with a search for lower electronic states, in the DFT code (293 atoms): 112 s on one H200.", "PBEsol single point, with a search for lower electronic states, in the DFT code, 2 runs (108 to 293 atoms): 21 to 47 s each on one H200.", "RPBE single point, with a search for lower electronic states, in the DFT code, 2 runs (108 to 293 atoms): 22 to 56 s each on one H200.", "r²SCAN relaxations of forms, paths and saddles in the DFT code, 4 runs (108 to 109 atoms): 389 to 944 s each on 8 vCPUs (Intel Xeon).", "r²SCAN single point, with a search for lower electronic states, in the DFT code, 4 runs (108 to 109 atoms): 309 to 710 s each on 16 vCPUs (Intel Xeon).", "PBEsol single point, with a search for lower electronic states, in the DFT code (108 atoms): 155 s on 16 vCPUs (AMD EPYC 9R45).", "RPBE single point, with a search for lower electronic states, in the DFT code (108 atoms): 311 s on 16 vCPUs (AMD EPYC)."]}